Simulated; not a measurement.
{"film": "amorphous In–Ga–Zn oxide (In:Ga:Zn = 2:1:2)", "defect": "one added O", "method": "Plane-wave PAW DFT in our DFT code, at the one k-point (¼, ¼, ¼) and at the film's own fixed lattice. r²SCAN found the structures, with the middle of a smooth cutoff at 330 eV in the searches and then at 540 eV. HSE06, DD-PBE0 and HISS are single points at those structures, at 510 eV. DD-PBE0 has 1/ε∞ = 0.265 of exact exchange, by the film's calculated ε∞, and HISS is a double range-separated hybrid. An even number of electrons was relaxed without spin, and then tested for a lower magnetic state in r²SCAN, but in the hybrids only at a peroxide's saddles with a narrow gap. \"HSE06, relaxed\" is no single point, but has each structure converged again in HSE06. At each charge DFT relaxed starting structures about the site. Where a first round of those gave a form of the wanted sort, with an even number of electrons, a learned potential proposed more. The lowest form of that sort was taken, which needn't be the lowest in the cell. Where hops were searched, it then settled, step by step, into any lower minimum that it reaches with its charge kept, either over less than 0.2 eV or, if that minimum is no hop away, by a way no higher than its lowest hop. The film wasn't annealed about it. At −2 the added O is an oxide ion like the rest, and is taken to be the one that is left over when all O are matched to the perfect film's sites by the least movement. At 0 two O are bonded, as a peroxide. The first starts lay within about 3.5 Å of the chosen O, and were followed wherever they relaxed to. The charge −1, which has one hole within 4.2 Å of the added O, was searched from their forms. A single hole counts as trapped if two atoms have at least 0.45 of its spin in r²SCAN, by Hirshfeld's moments. r²SCAN tends to spread a hole, and to distort the film too little about it. It may find none where a hybrid would, and the hybrids' single points may bind one too weakly. That, or a missed form, would make the correlation energy U too low. So a hole was also relaxed in HSE06 directly, with the metals pushed back from one O near the defect, and the spin set there. It began from r²SCAN's lowest minimum, or from the form with no hole, and r²SCAN's starts may include its result. In \"HSE06, relaxed\", levels and comparisons between sites take the lower of the two forms, unless that hole went over 4.2 Å away. Where it's over 0.1 eV the lower, those comparisons leave out the other methods' values that involve this charge, as a film's means always do. They leave out those values in every method where HSE06's hole didn't stay at the defect, and r²SCAN's lies over 0.2 eV above one that spread or went elsewhere. A hop moves the defect by over 1.5 Å, or changes which anions are bonded to each other. It keeps its charge all the way, and in r²SCAN has a barrier back of at least 0.15 eV. Ways on which the charge leaves for a band weren't aimed at, and don't count. An oxide ion often moves by pushing on the next, so any O within 3 Å of it may make that move. But where the spare's own place moves no more than 1.5 Å, it's called a rearrangement, and isn't ranked among the ion's hops. A peroxide's paths were searched without spin, so a lower one on which its two holes part would be missed. A hop's barrier is r²SCAN's highest saddle over the start, with no zero-point energy or correction for images. Where it has several, those within 0.1 eV of that one were tested too, and some lower ones, as where its prefactor is large. So was every saddle at which a peroxide's bond is over 1.6 Å long, or shared with a third O, as the hybrids raise those. Its rate adds the waiting time over any of them that lengthens the wait by a quarter or more in some method. An untested one may still be the slowest. A rate is along that one way, and counts no time in any minimum but the start. A hop's end may fall further. A single hop may be undone, so these aren't the activation energies of diffusion. Rates are from harmonic transition-state theory with quantum modes and no thermal expansion, times Skodje and Truhlar's tunnelling factor for a parabolic barrier. A prefactor is one saddle's rate divided by exp(−barrier/kT), so it includes the zero-point energy, which the barrier leaves out. Every method's rate has r²SCAN's prefactor, in which any other mode within 15 cm⁻¹ of zero counts as 15. A hop is a site's lowest of its sort in r²SCAN, even where the defect would sooner ionise. A site has no value where none of that sort was converged, and may have none where its search suggests a lower one, so those that have one needn't be typical. Nor has it one in a method in which the hop is shallow, with a filled level at its start or a counted saddle over the conduction edge or within 0.3 eV of it. Of a site's hops that end with the same sort of bonds among anions, only the lowest counts, and none does where a lower way was left unjoined. Two sites that lead to one form and hop count once. Each quantity is over the sites that have it in all the methods shown, if there are at least four, and a method that lacks over a fifth of its sites isn't shown. Any groups are by the metals about the defect's anion at the start.", "film's_making": "The film is modelled by 7 cubic, periodic and stoichiometric cells of 161 atoms, with no surface and no hydrogen of their own. A learned potential cooled each from a melt, at 10 K/ps from 1,900 to 700 K, at no pressure. 1 more of this film's cells was dropped for beginning to crystallise. r²SCAN relaxed the cells to zero pressure, though a cube keeps a shear stress of about 1 GPa, and aged them: it put a vacancy (neutral, and +2) or a proton at each O, or a hydride beside each metal atom, relaxed, undid that and relaxed again, and kept any form that was over 0.04 eV lower with no O–O or metal–metal bond. A wider search can still find lower ones. A sputtered or ALD film isn't made so, and its structure may differ.", "known_errors": {"hops": "At 14 sites of seven such defects in two compositions, r²SCAN's search was repeated with about twice the starts and paths. Two, of F and Cl in an O's place, found lower starts and hadn't ended. Of the others' 14 lowest barriers, eight stayed within 0.05 eV, and six fell, by 3 to 23%, so a lower hop is often missed. Converged again in cells four times as large, in r²SCAN at the lower cutoff, 13 barriers moved by 0.06 eV (root mean square; 4% of their mean), and one of them by about 20%. Another, which moves 26 atoms, didn't converge there. At the same structures, 94 r²SCAN barriers, none of them O₂'s, differed in VASP by 0.05 eV (root mean square; 4% of their mean), and the oxide ion's by 9%. Against the RPA at the same structures, 131 barriers of F, Cl, N₂ and the oxide ion differed by 8% in r²SCAN, 4% in HSE06, 5% in DD-PBE0 and 14% in HISS (root mean squares, over their mean of 1.3 eV). But 31 of a peroxide were on average 5% under the RPA's in r²SCAN, and 28% over it in HSE06, 33% in DD-PBE0 and 55% in HISS. These defects' prefactors weren't tested, and nor was the harmonic approximation."}, "lab_check": {"hops": "We know of no measured barrier or rate that is surely this defect's, so these values are unchecked."}, "density_g/cm³": 6.03, "sites": "14 in 7 cells, each an O that was chosen at random, apart from its cell's others", "sites_at_which_a_hop_was_found,_by_charge": {"−2": 14, "0": 14}, "the barrier of the lowest hop found at charge −2 (the spare oxide ion moves on), in eV": {"sites": 11, "mean": {"r²SCAN": 0.6, "HSE06": 0.61, "DD-PBE0": 0.61, "HISS": 0.64, "HSE06, relaxed": 0.6}, "standard_deviation": {"r²SCAN": 0.24, "HSE06": 0.26, "DD-PBE0": 0.27, "HISS": 0.33, "HSE06, relaxed": 0.26}, "least": {"r²SCAN": 0.3, "HSE06": 0.29, "DD-PBE0": 0.29, "HISS": 0.25, "HSE06, relaxed": 0.28}, "most": {"r²SCAN": 1.17, "HSE06": 1.21, "DD-PBE0": 1.23, "HISS": 1.32, "HSE06, relaxed": 1.19}, "note": "At 2 of them, in some method and with electrons at the conduction edge, the defect may sooner change its charge."}, "log10 of the rate per second of the lowest hop found at charge −2 (the spare oxide ion moves on), at 100 °C": {"sites": 11, "mean": {"r²SCAN": 4.8, "HSE06": 4.8, "DD-PBE0": 4.7, "HISS": 4.3, "HSE06, relaxed": 4.8}, "standard_deviation": {"r²SCAN": 3.5, "HSE06": 3.6, "DD-PBE0": 3.6, "HISS": 4.4, "HSE06, relaxed": 3.6}}, "log10 of the rate per second of the lowest hop found at charge −2 (the spare oxide ion moves on), at 250 °C": {"sites": 11, "mean": {"r²SCAN": 7.1, "HSE06": 7.1, "DD-PBE0": 7.0, "HISS": 6.8, "HSE06, relaxed": 7.1}, "standard_deviation": {"r²SCAN": 2.5, "HSE06": 2.6, "DD-PBE0": 2.6, "HISS": 3.1, "HSE06, relaxed": 2.6}}, "log10 of the rate per second of the lowest hop found at charge −2 (the spare oxide ion moves on), at 400 °C": {"sites": 11, "mean": {"r²SCAN": 8.4, "HSE06": 8.4, "DD-PBE0": 8.3, "HISS": 8.1, "HSE06, relaxed": 8.4}, "standard_deviation": {"r²SCAN": 2.0, "HSE06": 2.1, "DD-PBE0": 2.1, "HISS": 2.4, "HSE06, relaxed": 2.1}}, "the barrier of the lowest hop found at charge 0 (the O–O bond passes to another pair of O), in eV": {"sites": 13, "mean": {"r²SCAN": 1.05, "HSE06": 1.43, "DD-PBE0": 1.47, "HISS": 1.74, "HSE06, relaxed": 1.44}, "standard_deviation": {"r²SCAN": 0.14, "HSE06": 0.18, "DD-PBE0": 0.19, "HISS": 0.27, "HSE06, relaxed": 0.17}, "least": {"r²SCAN": 0.78, "HSE06": 1.02, "DD-PBE0": 1.04, "HISS": 1.11, "HSE06, relaxed": 1.05}, "most": {"r²SCAN": 1.21, "HSE06": 1.66, "DD-PBE0": 1.72, "HISS": 2.1, "HSE06, relaxed": 1.64}, "note": "At 13 of them, in some method and with electrons at the conduction edge, the defect may sooner change its charge."}, "log10 of the rate per second of the lowest hop found at charge 0 (the O–O bond passes to another pair of O), at 100 °C": {"sites": 13, "mean": {"r²SCAN": -0.7, "HSE06": -5.8, "DD-PBE0": -6.4, "HISS": -10.0, "HSE06, relaxed": -5.9}, "standard_deviation": {"r²SCAN": 1.6, "HSE06": 2.1, "DD-PBE0": 2.2, "HISS": 3.2, "HSE06, relaxed": 1.9}}, "log10 of the rate per second of the lowest hop found at charge 0 (the O–O bond passes to another pair of O), at 250 °C": {"sites": 13, "mean": {"r²SCAN": 3.3, "HSE06": -0.4, "DD-PBE0": -0.8, "HISS": -3.4, "HSE06, relaxed": -0.5}, "standard_deviation": {"r²SCAN": 1.1, "HSE06": 1.5, "DD-PBE0": 1.5, "HISS": 2.2, "HSE06, relaxed": 1.3}}, "log10 of the rate per second of the lowest hop found at charge 0 (the O–O bond passes to another pair of O), at 400 °C": {"sites": 13, "mean": {"r²SCAN": 5.5, "HSE06": 2.6, "DD-PBE0": 2.3, "HISS": 0.3, "HSE06, relaxed": 2.6}, "standard_deviation": {"r²SCAN": 0.8, "HSE06": 1.1, "DD-PBE0": 1.1, "HISS": 1.7, "HSE06, relaxed": 1.0}}}